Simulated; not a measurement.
{"material": "P2₁/c MoO₂(010) on Pna2₁ BeSiN₂(100)", "family": "metals on semiconductors and insulators", "design": {"substrate": "BeSiN2", "film": "MoO2", "fit": 1}, "method": "One abrupt interface between two stoichiometric slabs in vacuum, at 0 K, with the film strained to the substrate. Indices are on the axes of each space group's standard setting. Each crystal was relaxed beforehand in r²SCAN+rVV10 in VASP. The learned potential PET-MAD ranked its faces and endings, and with D3 chose the arrangement, and but for magnetic metals and some other magnets set the film's thinning and inner displacements and each slab's far face, which DFT holds as they are. r²SCAN+rVV10 in our DFT code (PAW, 480 eV, dipole correction) relaxed up to 6 Å on each side of the interface, and the same atoms of each slab alone, for up to three pairs of endings. The values are those of the pair with the highest work of separation less the cost of its two cuts, which is the potential's less what the bare slabs gain in DFT. Band edges are those of the unstrained bulk crystals in HSE06, plus any spin–orbit shift from r²SCAN in VASP, lined up by the atoms' potentials in each slab's middle, and followed to the interface along any field there.", "check_against_measurements": {"summary": "The barriers were compared with published measurements on 249 pairs, whatever face was measured and with a pair's two barriers related by its measured gap, and were 0.45 eV off for electrons and 0.53 for holes (root mean square), with the largest misses on wide gaps. Their differences between two substrates under one metal beat predicting none, though for electrons only narrowly without the gaps of over 5 eV, but those between two metals on one substrate didn't: they were 0.44 eV off against 0.38, though 70% of those measured at 0.2 eV or more had the right sign. The works were compared with those of 62 pairs, mostly from liquid drops on ceramics or glass and then raised by 28% (the median by which the solid metals' calculated surface energies exceed their liquids' measured surface tensions), and were 0.76 J/m² too high on average, most of all on nitrides, SiC and diamond, and their differences were worse than predicting none (1.04 against 0.54 J/m²). The dipole is unchecked. Where two metals' barriers were calculated to differ by 0.65 eV or more, the measured difference was typically a third of that, so a ranking of metals is the calculation's, and may not hold in real contacts. The 25 electron barriers that were calculated at 0.6 eV or less, with 1.5 eV or more for holes, were 0.5 eV too low on average. About a fifth of the library was added after this comparison: most of its magnets, ordered alloys and semimetals, every crystal of over 24 atoms, and those with Pr, Nd or a noble gas. Eleven electron barriers with those metals, seven of them Cr's, were then 0.77 eV off, or 0.43 without Cr on BN, which was 2.2 eV too low. Three more were stopped unfinished.", "properties": {"electron barrier": {"bar": "missed, with an error in a change of substrate of 0.63 eV, against a bar of 0.40 and 1.31 for predicting no change", "least_change_taken_as_resolved": "0.65 eV"}, "hole barrier": {"bar": "missed, with an error in a change of substrate of 0.80 eV, against a bar of 0.40 and 1.71 for predicting no change", "least_change_taken_as_resolved": "0.8 eV"}}, "failed": {"a barrier's change between two metals on one substrate": "an error of 0.44 eV, against a bar of 0.40 and 0.38 for predicting no change", "work of separation": "an error in a change of 1.04 J/m², against a bar of 0.45 and 0.54 for predicting no change"}}, "known_limit": "Against measurements of liquid metals on crystals with a gap, this method's works of separation did worse than predicting no change. They are those of ideal, clean faces, and can be many times the measured ones, above all on diamond, SiC and nitrides.", "warnings": ["MoO₂ is taken to have no magnetic order, and so has no spin here, whether or not r²SCAN would give it a moment.", "Nothing tests how far the two crystals would react in time, or whether this interface could be grown. Other faces, endings or oxygen contents can give very different values."], "caution": "Some of these results are doubtful; see the notes after them.", "substrate": {"formula": "BeSiN2", "space_group": "Pna2_1", "lattice_lengths_A": [4.969, 5.739, 4.672], "face": "(100)", "cells_in_the_ending": 1, "outer_planes_before_relaxing": "BeSiN₂, BeSiN₂ at 0.8 Å, BeSiN₂ at 2.5 Å", "on_the_relaxed_bare_face": "each element's outermost atom lies at a depth of 0.0 Å for N, 0.2 Å for Be and 0.2 Å for Si", "hse06_gap_eV": 6.5, "r2scan_rvv10_gap_without_spin_orbit_coupling_eV": 5.76, "spin_orbit_coupling_included": false, "bare_ionisation_energy_eV": 7.56, "bare_electron_affinity_eV": 1.06}, "film": {"formula": "MoO2", "space_group": "P2_1/c", "lattice_lengths_A": [5.534, 4.865, 5.636], "face": "(010)", "cells_in_the_ending": 1, "outer_planes_before_relaxing": "O₂, Mo₂ at 1.1 Å, O₂ at 2.1 Å, O₂ at 2.5 Å", "on_the_relaxed_bare_face": "each element's outermost atom lies at a depth of 0.0 Å for O and 1.3 Å for Mo", "note": "The lattice lengths are the unstrained crystal's, and the bare levels the strained film's.", "bare_work_function_eV": 6.19}, "fit": "2 cells of MoO₂(010) on 2 of BeSiN₂(100), with [001] along [010], in 53.6 Å² and 172 atoms; the film is strained by +1.8% and −2.3% in the plane and +0.0% along its normal", "values": {"electron_barrier_eV": 4.78, "hole_barrier_eV": 1.73, "work_of_separation_J_per_m2": 1.98, "shortest_distance_across_A": 1.62, "interface_dipole_eV": 0.36}, "standard_errors": {}, "definitions": {"electron_barrier_eV": "The substrate's conduction edge less the Fermi level.", "hole_barrier_eV": "The Fermi level less the substrate's valence edge.", "work_of_separation_J_per_m2": "The energy to part the interface into two relaxed slabs, with the film still strained.", "shortest_distance_across_A": "The shortest distance between an atom of the substrate and one of the film.", "interface_dipole_eV": "How far joining raises the film's levels against the substrate's, from where a common vacuum level puts them."}, "search": ["the learned potential PET-MAD, with D3's dispersion, relaxed 32 placings, and has a work of separation of 1.84 J/m² for this one", "BeSiN₂ ends, before relaxing and in one cell of its face, in BeSiN₂, BeSiN₂ at 0.8 Å, BeSiN₂ at 2.5 Å", "MoO₂ ends, before relaxing and in one cell of its face, in O₂, Mo₂ at 1.1 Å, O₂ at 2.1 Å, O₂ at 2.5 Å"], "other_endings": [], "bonding": "shortest distance across 1.62 Å (O–Be, the film's atom first); contacts within 1.17 times their covalent radii and 0.7 Å of both atoms' shortest: O–Be 3.7 per nm² at 1.62–1.70 Å, O–Si 3.7 per nm² at 1.64–1.69 Å, Mo–N 3.7 per nm² at 1.99–2.10 Å", "structure": {"cell_A": [[0.0, 5.739, 0.0], [-9.344, 0.0, 0.0], [0.0, 0.0, 43.2]], "symbols": "N Si Be N N Be Si N Si N Be N N Be Si N Si N Be N N Be Si N N Si Be N N Be Si N Si N Be N N Be Si N Si N Be N N Be Si N Si N Be N N Be Si N N Si Be N N Be Si N Si N Be N N Be Si N Si N Be N N Be Si N N Si Be N N Be Si N Si N Be N N Be Si N Si N Be N N Be Si N Si N Be N N Be Si N O O Mo Mo O O O O Mo Mo O O O O Mo Mo O O O O Mo Mo O O O O Mo Mo O O O O Mo Mo O O O O Mo Mo O O O O Mo Mo O O O O Mo Mo O O O O Mo Mo O O", "substrate_atoms": 112, "positions_from_the_learned_potential_A": [[-4.04, 5.06, 6.99], [-2.45, 2.17, 7.22], [-2.5, 5.04, 7.21], [-4.07, 2.18, 7.01], [-1.71, 3.61, 7.65], [-4.65, 0.68, 7.63], [-4.62, 3.68, 7.69], [-1.75, 0.73, 7.78], [-2.34, 0.71, 9.47], [-4.11, 3.6, 9.42], [-2.37, 3.6, 9.53], [-4.07, 0.72, 9.5], [-1.73, 5.03, 10.24], [-4.66, 2.16, 10.24], [-4.65, 5.02, 10.26], [-1.77, 2.14, 10.26], [-2.33, 2.15, 11.91], [-4.11, 5.0, 11.91], [-2.33, 5.02, 11.92], [-4.08, 2.17, 11.94], [-1.75, 3.57, 12.72], [-4.67, 0.72, 12.74], [-4.67, 3.59, 12.75], [-1.77, 0.74, 12.75], [-4.11, 3.6, 14.39], [-2.33, 0.72, 14.39], [-2.33, 3.59, 14.4], [-4.08, 0.7, 14.42], [-1.75, 5.04, 15.21], [-4.67, 2.15, 15.22], [-4.67, 5.02, 15.24], [-1.77, 2.13, 15.24], [-2.33, 2.15, 16.88], [-4.11, 5.0, 16.88], [-2.33, 5.02, 16.89], [-4.08, 2.17, 16.91], [-1.75, 3.57, 17.69], [-4.67, 0.72, 17.71], [-4.67, 3.59, 17.72], [-1.77, 0.74, 17.72], [-2.33, 0.72, 19.36], [-4.11, 3.6, 19.35], [-2.33, 3.58, 19.38], [-4.08, 0.7, 19.38], [-1.75, 5.03, 20.16], [-4.67, 2.15, 20.17], [-4.67, 5.02, 20.19], [-1.78, 2.14, 20.2], [-2.33, 2.05, 21.86], [-4.1, 5.02, 21.84], [-2.35, 5.11, 21.94], [-4.08, 2.16, 21.83], [-1.76, 3.54, 22.63], [-4.71, 0.73, 22.56], [-4.66, 3.58, 22.63], [-1.71, 0.73, 22.68], [-8.72, 5.06, 6.99], [-7.12, 2.17, 7.22], [-7.17, 5.04, 7.21], [-8.74, 2.18, 7.01], [-6.38, 3.61, 7.65], [-9.33, 0.68, 7.63], [-9.3, 3.68, 7.69], [-6.42, 0.73, 7.78], [-7.01, 0.71, 9.47], [-8.79, 3.6, 9.42], [-7.04, 3.6, 9.53], [-8.74, 0.72, 9.5], [-6.41, 5.03, 10.24], [-9.33, 2.16, 10.24], [-9.32, 5.02, 10.26], [-6.44, 2.14, 10.26], [-7.01, 2.15, 11.91], [-8.78, 5.0, 11.91], [-7.01, 5.02, 11.92], [-8.75, 2.17, 11.94], [-6.42, 3.57, 12.72], [-9.34, 0.72, 12.74], [-9.34, 3.59, 12.75], [-6.44, 0.74, 12.75], [-8.78, 3.6, 14.39], [-7.01, 0.72, 14.39], [-7.01, 3.59, 14.4], [-8.75, 0.7, 14.42], [-6.42, 5.04, 15.21], [-9.34, 2.15, 15.22], [-9.34, 5.02, 15.24], [-6.44, 2.13, 15.24], [-7.01, 2.15, 16.88], [-8.78, 5.0, 16.88], [-7.01, 5.02, 16.89], [-8.75, 2.17, 16.91], [-6.42, 3.57, 17.69], [-9.34, 0.72, 17.71], [-9.34, 3.59, 17.72], [-6.44, 0.74, 17.72], [-7.0, 0.72, 19.36], [-8.78, 3.61, 19.35], [-7.0, 3.59, 19.37], [-8.75, 0.7, 19.38], [-6.41, 5.04, 20.16], [-0.01, 2.15, 20.17], [-0.01, 5.03, 20.17], [-6.45, 2.13, 20.2], [-7.0, 2.17, 21.86], [-8.77, 4.99, 21.8], [-7.01, 4.99, 21.85], [-8.74, 2.17, 21.85], [-6.37, 3.58, 22.62], [-0.05, 0.71, 22.66], [-0.02, 3.59, 22.54], [-6.46, 0.71, 22.63], [-2.46, 2.47, 36.21], [-4.66, 0.72, 35.98], [-8.33, 4.78, 34.85], [-6.09, 0.29, 34.77], [-0.81, 4.91, 33.97], [-3.13, 3.62, 33.93], [-3.1, 0.7, 33.56], [-5.43, 4.83, 33.5], [-1.5, 0.29, 32.45], [-3.65, 4.86, 32.38], [-9.05, 0.31, 31.48], [-2.04, 4.43, 31.38], [-2.04, 1.58, 31.11], [-4.39, 0.31, 31.03], [-8.32, 4.86, 30.05], [-6.16, 0.27, 29.98], [-0.75, 4.8, 28.96], [-3.07, 3.53, 28.91], [-3.03, 0.65, 28.76], [-5.42, 4.76, 28.62], [-1.49, 0.26, 27.64], [-3.65, 4.89, 27.57], [-9.1, 0.39, 26.67], [-2.15, 4.58, 26.24], [-2.05, 1.71, 26.02], [-4.37, 0.48, 26.56], [-8.44, 4.87, 25.44], [-6.66, 0.51, 24.6], [-9.17, 3.59, 24.18], [-3.95, 3.57, 24.16], [-7.13, 5.34, 36.21], [-9.33, 3.59, 35.98], [-3.66, 1.92, 34.85], [-1.42, 3.16, 34.77], [-5.48, 2.04, 33.97], [-7.81, 0.75, 33.93], [-7.77, 3.56, 33.56], [-0.76, 1.96, 33.5], [-6.17, 3.16, 32.45], [-8.33, 1.99, 32.38], [-4.38, 3.18, 31.48], [-6.71, 1.56, 31.38], [-6.71, 4.45, 31.11], [-9.06, 3.18, 31.03], [-3.65, 1.99, 30.05], [-1.49, 3.14, 29.98], [-5.42, 1.93, 28.96], [-7.75, 0.67, 28.91], [-7.7, 3.54, 28.75], [-0.75, 1.88, 28.62], [-6.17, 3.15, 27.64], [-8.33, 2.04, 27.55], [-4.45, 3.25, 26.66], [-6.81, 1.74, 26.24], [-6.7, 4.6, 26.05], [-9.08, 3.36, 26.55], [-3.84, 1.95, 25.43], [-1.99, 3.31, 24.69], [-4.59, 0.79, 24.16], [-8.59, 0.59, 24.15]], "relaxed_positions_A": [[-4.04, 5.06, 6.99], [-2.45, 2.17, 7.22], [-2.5, 5.04, 7.21], [-4.07, 2.18, 7.01], [-1.71, 3.61, 7.65], [-4.65, 0.68, 7.63], [-4.62, 3.68, 7.69], [-1.75, 0.73, 7.78], [-2.34, 0.71, 9.47], [-4.11, 3.6, 9.42], [-2.37, 3.6, 9.53], [-4.07, 0.72, 9.5], [-1.73, 5.03, 10.24], [-4.66, 2.16, 10.24], [-4.65, 5.02, 10.26], [-1.77, 2.14, 10.26], [-2.33, 2.15, 11.91], [-4.11, 5.0, 11.91], [-2.33, 5.02, 11.92], [-4.08, 2.17, 11.94], [-1.75, 3.57, 12.72], [-4.67, 0.72, 12.74], [-4.67, 3.59, 12.75], [-1.77, 0.74, 12.75], [-4.11, 3.6, 14.39], [-2.33, 0.72, 14.39], [-2.33, 3.59, 14.4], [-4.08, 0.7, 14.42], [-1.75, 5.04, 15.21], [-4.67, 2.15, 15.22], [-4.67, 5.02, 15.24], [-1.77, 2.13, 15.24], [-2.33, 2.15, 16.88], [-4.11, 5.0, 16.88], [-2.33, 5.02, 16.89], [-4.08, 2.17, 16.91], [-1.75, 3.57, 17.69], [-4.67, 0.72, 17.71], [-4.67, 3.59, 17.72], [-1.77, 0.74, 17.72], [-2.33, 0.72, 19.36], [-4.11, 3.61, 19.36], [-2.34, 3.59, 19.39], [-4.08, 0.7, 19.39], [-1.75, 5.05, 20.19], [-4.68, 2.15, 20.18], [-4.66, 5.02, 20.2], [-1.78, 2.15, 20.2], [-2.34, 2.07, 21.86], [-4.1, 5.02, 21.86], [-2.35, 5.12, 21.98], [-4.09, 2.16, 21.84], [-1.77, 3.56, 22.64], [-4.72, 0.73, 22.57], [-4.66, 3.58, 22.65], [-1.71, 0.78, 22.74], [-8.72, 5.06, 6.99], [-7.12, 2.17, 7.22], [-7.17, 5.04, 7.21], [-8.74, 2.18, 7.01], [-6.38, 3.61, 7.65], [-9.33, 0.68, 7.63], [-9.3, 3.68, 7.69], [-6.42, 0.73, 7.78], [-7.01, 0.71, 9.47], [-8.79, 3.6, 9.42], [-7.04, 3.6, 9.53], [-8.74, 0.72, 9.5], [-6.41, 5.03, 10.24], [-9.33, 2.16, 10.24], [-9.32, 5.02, 10.26], [-6.44, 2.14, 10.26], [-7.01, 2.15, 11.91], [-8.78, 5.0, 11.91], [-7.01, 5.02, 11.92], [-8.75, 2.17, 11.94], [-6.42, 3.57, 12.72], [-9.34, 0.72, 12.74], [-9.34, 3.59, 12.75], [-6.44, 0.74, 12.75], [-8.78, 3.6, 14.39], [-7.01, 0.72, 14.39], [-7.01, 3.59, 14.4], [-8.75, 0.7, 14.42], [-6.42, 5.04, 15.21], [-9.34, 2.15, 15.22], [-9.34, 5.02, 15.24], [-6.44, 2.13, 15.24], [-7.01, 2.15, 16.88], [-8.78, 5.0, 16.88], [-7.01, 5.02, 16.89], [-8.75, 2.17, 16.91], [-6.42, 3.57, 17.69], [-9.34, 0.72, 17.71], [-9.34, 3.59, 17.72], [-6.44, 0.74, 17.72], [-7.0, 0.73, 19.37], [-8.78, 3.61, 19.36], [-7.01, 3.59, 19.38], [-8.75, 0.71, 19.38], [-6.42, 5.04, 20.18], [-0.01, 2.15, 20.18], [-0.01, 5.04, 20.18], [-6.45, 2.14, 20.21], [-7.0, 2.18, 21.88], [-8.77, 5.01, 21.82], [-7.01, 4.99, 21.86], [-8.75, 2.17, 21.86], [-6.37, 3.58, 22.65], [-0.04, 0.73, 22.68], [-0.03, 3.6, 22.55], [-6.48, 0.72, 22.66], [-2.43, 2.42, 36.22], [-4.63, 0.67, 35.98], [-8.31, 4.74, 34.85], [-6.07, 0.24, 34.77], [-0.78, 4.86, 33.98], [-3.11, 3.57, 33.93], [-3.08, 0.65, 33.57], [-5.4, 4.78, 33.5], [-1.47, 0.24, 32.45], [-3.63, 4.81, 32.39], [-9.02, 0.26, 31.49], [-2.01, 4.38, 31.39], [-2.01, 1.53, 31.11], [-4.36, 0.27, 31.03], [-8.3, 4.81, 30.05], [-6.14, 0.22, 29.98], [-0.73, 4.75, 28.99], [-3.06, 3.48, 28.9], [-3.0, 0.62, 28.74], [-5.41, 4.73, 28.63], [-1.47, 0.23, 27.63], [-3.6, 4.85, 27.55], [-9.1, 0.39, 26.65], [-2.13, 4.51, 26.19], [-2.06, 1.61, 26.01], [-4.41, 0.44, 26.62], [-8.46, 4.81, 25.47], [-6.69, 0.46, 24.62], [-9.16, 3.59, 24.18], [-3.95, 3.52, 24.18], [-7.11, 5.29, 36.22], [-9.3, 3.54, 35.98], [-3.63, 1.87, 34.85], [-1.39, 3.11, 34.77], [-5.46, 1.99, 33.98], [-7.78, 0.7, 33.93], [-7.75, 3.52, 33.57], [-0.73, 1.91, 33.5], [-6.15, 3.11, 32.45], [-8.3, 1.95, 32.39], [-4.35, 3.13, 31.49], [-6.68, 1.51, 31.39], [-6.68, 4.4, 31.11], [-9.04, 3.14, 31.03], [-3.63, 1.94, 30.05], [-1.46, 3.09, 29.98], [-5.4, 1.89, 28.99], [-7.73, 0.62, 28.91], [-7.69, 3.51, 28.74], [-0.74, 1.86, 28.62], [-6.15, 3.13, 27.62], [-8.28, 2.0, 27.55], [-4.44, 3.23, 26.65], [-6.78, 1.7, 26.19], [-6.7, 4.56, 26.04], [-9.09, 3.29, 26.56], [-3.86, 1.88, 25.45], [-2.0, 3.15, 24.7], [-4.6, 0.75, 24.18], [-8.58, 0.6, 24.18]], "largest_force_eV_per_A": 0.073}, "notes_on_the_results": {"warnings": ["Alone, the slab of BeSiN₂ has states deep in its gap, as a face that isn't fully reconstructed does. Its bare levels, the dipole and the work may therefore be far from a real surface's, and so may the line-up where the crystals hardly bond.", "The joined cell has rearranged, moving an atom of O in MoO₂ by 1.5 Å, and another search could end elsewhere."]}, "run_times": ["structure search with the learned potential PET-MAD and D3 (172 atoms): 556 s on 16 vCPUs (AMD EPYC).", "r²SCAN+rVV10 potentials and edges of a bulk crystal in our DFT code (16 atoms): 6 s on 16 vCPUs (AMD EPYC).", "HSE06 band edges of a bulk crystal in our DFT code (16 atoms): 7 s on 16 vCPUs (AMD EPYC).", "r²SCAN+rVV10 relaxation of a slab in our DFT code, 3 runs (60 to 172 atoms): 76 to 366 s each on 16 vCPUs (Intel Xeon).", "r²SCAN+rVV10 single point of a slab in our DFT code, 3 runs (60 to 172 atoms): 80 to 281 s each on 16 vCPUs (Intel Xeon)."]}